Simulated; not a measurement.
{"formula": "Rb6Si2OS6", "space_group": "P2_1/c", "property": "Bader charges", "method": {"name": "r²SCAN+rVV10, with Bader's analysis of the density", "program": "our DFT code", "known_error": "In our tests on over 100 crystals, our DFT code's and VASP's mean charges of an element differed by 0.01 e in the median, and by about 0.3 e at most, in perchlorates, where our DFT code's match a calculation with all the electrons."}, "notes": ["A Bader charge is not an oxidation state: in a salt it's usually smaller, and in an alloy it also counts how the atoms share the space.", "Our own script averages the atoms' charges, and gives any maximum of the density on a bond between two like atoms of a non-metal or metalloid to those atoms.", "The remaining notes are on the crystal's structure and ground state.", "The gap in r²SCAN+rVV10 is typically 20 to 30% too narrow, by our tests."], "structure": {"cell": {"a": 8.859, "b": 11.994, "c": 8.605, "beta": 111.19}, "sites": [["Rb", "4e", 0.0519, 0.2203, 0.696], ["Rb", "4e", 0.2677, 0.5611, 0.2759], ["Rb", "4e", 0.4962, 0.1707, 0.4919], ["Si", "4e", 0.1801, 0.5103, 0.6458], ["O", "2a", 0, 0, 0], ["S", "4e", 0.1583, 0.021, 0.38], ["S", "4e", 0.2553, 0.6762, 0.6273], ["S", "4e", 0.325, 0.113, 0.0896]], "relaxed_in": "r²SCAN+rVV10", "starting_structure": "a guess, made by putting other elements into another crystal's structure, and relaxing or resizing it with learned potentials"}, "values": {"mean_charges_e": {"Rb": 0.81, "Si": 2.88, "O": -1.72, "S": -1.49}, "mean_basin_volumes_Å3": {"Rb": 28.4, "Si": 4.9, "O": 16.4, "S": 37.7}}, "ground_state": {"method": "r²SCAN+rVV10", "program": "our DFT code", "energy_above_hull_meV_per_atom": 0, "magnetic_order": "none"}, "run_times": {"this_property": ["Our DFT code, r²SCAN+rVV10 single point with Bader charges (30 atoms, 48 k-points): 59 s on 16 vCPUs (Intel Xeon)."]}}